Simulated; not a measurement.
{"material": "Fm-3m Li₂Te(110) on Fm-3m CrN(100)", "family": "junctions of semiconductors and insulators", "design": {"substrate": "CrN", "film": "Li2Te", "fit": 1}, "method": "One abrupt interface between two stoichiometric slabs in vacuum, at 0 K, with the film strained to the substrate. Indices are on the axes of each space group's standard setting. Each crystal was relaxed beforehand in r²SCAN+rVV10 in VASP. The learned potential PET-MAD ranked its faces and endings, and with D3 chose the arrangement, and but for magnetic metals and some other magnets set the film's thinning and inner displacements and each slab's far face, which DFT holds as they are. r²SCAN+rVV10 in our DFT code (PAW, 480 eV, dipole correction) relaxed up to 6 Å on each side of the interface, and the same atoms of each slab alone, for up to three pairs of endings. The values are those of the pair with the highest work of separation less the cost of its two cuts, which is the potential's less what the bare slabs gain in DFT. Band edges are those of the unstrained bulk crystals in HSE06, plus any spin–orbit shift from r²SCAN in VASP, lined up by the atoms' potentials in each slab's middle, and followed to the interface along any field there.", "check_against_measurements": {"summary": "The valence offsets were compared with published measurements on 103 pairs, whatever face was measured, and the conduction offsets on 40, many of them derived from measured gaps. They were 0.91 and 0.93 eV off (root mean square). Half of the valence offsets were within 0.38 eV, but 19 missed by over 1 eV, and the worst by 3.9 eV. Sorted afterwards, those with a face that is said to be made neutral by a partly filled plane, or with a warning of a field, did no better than predicting no change, and those with a gap of over 6 eV were about 1.2 eV off. The work and the dipole are unchecked. About a fifth of the library was added after this comparison: most of its magnets, ordered alloys and semimetals, every crystal of over 24 atoms, and those with Pr, Nd or a noble gas.", "properties": {"valence offset": {"bar": "missed, with a mean error in a change of 0.92 eV, against a bar of 0.35 and 1.76 for predicting no change", "least_change_taken_as_resolved": "0.95 eV"}, "conduction offset": {"bar": "missed, with a mean error in a change of 0.70 eV, against a bar of 0.35 and 1.42 for predicting no change", "least_change_taken_as_resolved": "0.95 eV"}}}, "known_limit": "Our DFT code often warns that a k-mesh, which is shifted off Γ, lacks the crystal's symmetry. For 107 bulk crystals with that warning, the HSE06 gaps were within 0.1 eV of VASP's. Its effect on the slabs is untested.", "warnings": ["Real CrN has another antiferromagnetic order than this one.", "HSE06 can miss a magnet's gap by over 1 eV. It makes those of iron(III)'s and chromium(III)'s oxides too wide, and those of manganese(II)'s compounds too narrow.", "Nothing tests how far the two crystals would react in time, or whether this interface could be grown. Other faces, endings or oxygen contents can give very different values."], "caution": "Some of these results are doubtful; see the notes after them.", "substrate": {"formula": "CrN", "space_group": "Fm-3m", "lattice_lengths_A": [4.15, 4.15, 4.15], "face": "(100)", "cells_in_the_ending": 1, "outer_planes_before_relaxing": "Cr₂N₂, Cr₂N₂ at 2.1 Å", "on_the_relaxed_bare_face": "each element's outermost atom lies at a depth of 0.0 Å for N and 0.1 Å for Cr", "space_group_note": "The group is that without the spins. The cell was relaxed in a magnetic order of lower symmetry.", "hse06_gap_eV": 1.62, "r2scan_rvv10_gap_without_spin_orbit_coupling_eV": 0.29, "spin_orbit_coupling_included": false, "bare_ionisation_energy_eV": 4.92, "bare_electron_affinity_eV": 3.3}, "film": {"formula": "Li2Te", "space_group": "Fm-3m", "lattice_lengths_A": [6.484, 6.484, 6.484], "face": "(110)", "cells_in_the_ending": 1, "outer_planes_before_relaxing": "Li₂Te, Li₂Te at 2.3 Å", "on_the_relaxed_bare_face": "each element's outermost atom lies at a depth of 0.0 Å for Te and 0.2 Å for Li", "note": "The lattice lengths are the unstrained crystal's, and the bare levels the strained film's.", "hse06_gap_eV": 2.92, "r2scan_rvv10_gap_without_spin_orbit_coupling_eV": 2.86, "spin_orbit_coupling_included": true, "bare_ionisation_energy_eV": 5.27, "bare_electron_affinity_eV": 2.35}, "fit": "3 cells of Li₂Te(110) on 5 of CrN(100), with [001] along [01-3], in 86.1 Å² and 292 atoms; the film is strained by +0.6% and −4.1% in the plane and +0.8% along its normal", "values": {"valence_offset_eV": -0.35, "conduction_offset_eV": 0.95, "work_of_separation_J_per_m2": 0.58, "shortest_distance_across_A": 2.09, "interface_dipole_eV": -0.0, "alignment": "straddling (type I), with the lower conduction edge in CrN and the higher valence edge in CrN"}, "standard_errors": {}, "definitions": {"valence_offset_eV": "The film's valence edge less the substrate's.", "conduction_offset_eV": "The film's conduction edge less the substrate's.", "work_of_separation_J_per_m2": "The energy to part the interface into two relaxed slabs, with the film still strained.", "shortest_distance_across_A": "The shortest distance between an atom of the substrate and one of the film.", "interface_dipole_eV": "How far joining raises the film's levels against the substrate's, from where a common vacuum level puts them."}, "search": ["the learned potential PET-MAD, with D3's dispersion, relaxed 32 placings, and has a work of separation of 0.39 J/m² for this one", "CrN ends, before relaxing and in one cell of its face, in Cr₂N₂, Cr₂N₂ at 2.1 Å", "Li₂Te ends, before relaxing and in one cell of its face, in Li₂Te, Li₂Te at 2.3 Å", "the potential has no spin, and was given Al in place of Cr", "in the search, magnetic CrN kept its bulk's structure throughout"], "other_endings": [], "bonding": "shortest distance across 2.09 Å (Li–N, the film's atom first); contacts within 1.17 times their covalent radii and 0.7 Å of both atoms' shortest: Li–N 3.5 per nm² at 2.09–2.18 Å, Li–Cr 4.6 per nm² at 2.78–3.10 Å, Te–Cr 4.6 per nm² at 2.87–3.21 Å", "magnetism": ["bulk CrN is antiferromagnetic, with 2.8 µB on Cr, which came lowest from 3 collinear starts in VASP's r²SCAN before it was relaxed, by 23 meV for each magnetic atom; longer and non-collinear orders weren't tried, and the real crystal's may differ", "in our DFT code's spheres, which differ from VASP's, its magnetic atoms nearest the interface have 2.2 to 2.4 µB on Cr, against 2.3 µB on Cr at the bare face; inside the slab they have 2.3 to 2.4 µB on Cr", "CrN's cells are counted as magnetic ones, and its slab's moments needn't cancel", "with spins started as in the bulk, the joined cell has 0.0 µB, and its parts 0.0"], "moments_of_the_structures_atoms_bohr_magnetons": [2.42, -0.0, -2.42, 0.0, 2.35, 0.04, -2.35, -0.04, 2.37, -0.0, -2.37, 0.0, 2.36, -0.0, -2.36, 0.0, 2.36, 0.0, -2.36, -0.0, 2.36, 0.0, -2.36, -0.0, 2.37, 0.0, -2.37, -0.0, 2.35, 0.0, -2.35, -0.0, 2.36, 0.0, -2.36, 0.0, 2.28, -0.02, -2.31, 0.03, 2.37, -0.01, -2.25, 0.0, 2.42, -0.0, -2.42, 0.0, 2.35, 0.04, -2.35, -0.04, 2.37, -0.0, -2.37, 0.0, 2.36, -0.0, -2.36, 0.0, 2.36, 0.0, -2.37, -0.0, 2.36, -0.0, -2.36, -0.0, 2.36, -0.0, -2.37, -0.0, 2.36, 0.0, -2.33, -0.0, 2.35, 0.01, -2.34, 0.01, 2.25, -0.03, -2.32, 0.02, 2.27, -0.01, -2.32, -0.0, 2.42, -0.0, -2.42, 0.0, 2.35, 0.04, -2.35, -0.04, 2.37, -0.0, -2.37, 0.0, 2.36, -0.0, -2.36, 0.0, 2.37, 0.0, -2.36, -0.0, 2.36, -0.0, -2.36, -0.0, 2.37, 0.0, -2.36, -0.0, 2.33, 0.0, -2.32, -0.0, 2.34, 0.0, -2.34, -0.0, 2.24, -0.04, -2.27, 0.02, 2.3, 0.0, -2.34, 0.0, 2.42, -0.0, -2.42, 0.0, 2.35, 0.04, -2.35, -0.04, 2.37, -0.0, -2.37, 0.0, 2.36, -0.0, -2.36, 0.0, 2.36, 0.0, -2.36, -0.0, 2.36, 0.0, -2.36, 0.0, 2.37, 0.0, -2.37, 0.0, 2.36, 0.0, -2.35, -0.0, 2.34, -0.0, -2.36, 0.01, 2.31, -0.02, -2.33, 0.04, 2.36, -0.01, -2.33, 0.0, 2.42, -0.0, -2.42, 0.0, 2.35, 0.04, -2.35, -0.04, 2.37, -0.0, -2.37, 0.0, 2.36, -0.0, -2.36, 0.0, 2.37, -0.0, -2.36, -0.0, 2.36, -0.0, -2.36, -0.0, 2.37, 0.0, -2.37, 0.0, 2.32, 0.0, -2.37, -0.0, 2.36, -0.01, -2.34, -0.01, 2.32, -0.04, -2.22, 0.03, 2.29, 0.0, -2.32, 0.0, -0.0, -0.0, 0.0, 0.0, -0.0, -0.0, -0.0, -0.0, -0.0, 0.0, -0.0, -0.0, -0.0, -0.0, -0.0, -0.0, -0.0, -0.0, 0.0, -0.0, -0.0, -0.0, 0.0, -0.01, 0.0, 0.0, 0.0, -0.0, 0.0, 0.0, 0.0, 0.0, -0.0, -0.0, 0.0, 0.0, 0.0, 0.0, -0.0, -0.0, 0.0, 0.0, 0.0, 0.0, -0.0, 0.0, 0.0, 0.02, -0.0, -0.0, 0.0, -0.0, 0.0, -0.0, -0.0, -0.0, 0.0, 0.0, 0.0, -0.0, -0.0, -0.0, 0.0, 0.0, 0.0, -0.0, -0.0, 0.0, 0.0, 0.0, 0.0, -0.01], "structure": {"cell_A": [[2.985, 5.765, 0.0], [-11.941, 5.765, 0.0], [0.0, 0.0, 53.76]], "symbols": "Cr N Cr N Cr N Cr N Cr N Cr N Cr N Cr N Cr N Cr N Cr N Cr N Cr N Cr N Cr N Cr N Cr N Cr N Cr N Cr N Cr N Cr N Cr N Cr N Cr N Cr N Cr N Cr N Cr N Cr N Cr N Cr N Cr N Cr N Cr N Cr N Cr N Cr N Cr N Cr N Cr N Cr N Cr N Cr N Cr N Cr N Cr N Cr N Cr N Cr N Cr N Cr N Cr N Cr N Cr N Cr N Cr N Cr N Cr N Cr N Cr N Cr N Cr N Cr N Cr N Cr N Cr N Cr N Cr N Cr N Cr N Cr N Cr N Cr N Cr N Cr N Cr N Cr N Cr N Cr N Cr N Cr N Cr N Cr N Cr N Cr N Cr N Cr N Cr N Cr N Cr N Cr N Cr N Cr N Cr N Cr N Cr N Cr N Cr N Cr N Cr N Cr N Cr N Cr N Cr N Cr N Cr N Cr N Cr N Cr N Li Li Te Li Li Te Li Li Te Li Li Te Li Li Te Li Li Te Li Li Te Li Li Te Li Li Te Li Li Te Li Li Te Li Li Te Li Li Te Li Li Te Li Li Te Li Li Te Li Li Te Li Li Te Li Li Te Li Li Te Li Li Te Li Li Te Li Li Te Li Li Te", "substrate_atoms": 220, "positions_from_the_learned_potential_A": [[-5.97, 7.6, 6.88], [-7.46, 9.05, 6.88], [-8.96, 4.72, 6.88], [-7.46, 6.16, 6.88], [-7.46, 9.15, 8.95], [-8.96, 4.83, 8.95], [-7.46, 6.27, 8.95], [-5.97, 7.71, 8.95], [-8.96, 4.93, 11.02], [-7.46, 6.37, 11.02], [-5.97, 7.81, 11.02], [-7.46, 9.25, 11.02], [-7.46, 6.48, 13.09], [-5.97, 7.92, 13.09], [-7.46, 9.36, 13.09], [-8.96, 5.03, 13.09], [-5.97, 8.02, 15.16], [-7.46, 9.46, 15.16], [-8.96, 5.14, 15.16], [-7.46, 6.58, 15.16], [-7.46, 9.57, 17.24], [-8.96, 5.24, 17.24], [-7.46, 6.68, 17.24], [-5.97, 8.13, 17.24], [-8.96, 5.35, 19.31], [-7.46, 6.79, 19.31], [-5.97, 8.23, 19.31], [-7.46, 9.67, 19.31], [-7.46, 6.89, 21.38], [-5.97, 8.34, 21.38], [-7.46, 9.78, 21.38], [-8.96, 5.45, 21.38], [-5.97, 8.44, 23.45], [-7.46, 9.88, 23.45], [-8.96, 5.56, 23.45], [-7.46, 7.0, 23.45], [-7.46, 9.99, 25.53], [-8.96, 5.66, 25.53], [-7.46, 7.1, 25.53], [-5.97, 8.54, 25.53], [-8.96, 5.77, 27.6], [-7.46, 7.21, 27.6], [-8.96, 8.65, 27.6], [-7.46, 10.09, 27.6], [-2.99, 7.6, 6.88], [-4.48, 9.05, 6.88], [-5.97, 4.72, 6.88], [-4.48, 6.16, 6.88], [-4.48, 9.15, 8.95], [-5.97, 4.83, 8.95], [-4.48, 6.27, 8.95], [-2.99, 7.71, 8.95], [-5.97, 4.93, 11.02], [-4.48, 6.37, 11.02], [-2.99, 7.81, 11.02], [-4.48, 9.25, 11.02], [-4.48, 6.48, 13.09], [-2.99, 7.92, 13.09], [-4.48, 9.36, 13.09], [-5.97, 5.03, 13.09], [-2.99, 8.02, 15.16], [-7.46, 3.7, 15.16], [-5.97, 5.14, 15.16], [-4.48, 6.58, 15.16], [-7.46, 3.8, 17.24], [-5.97, 5.24, 17.24], [-4.48, 6.68, 17.24], [-2.99, 8.13, 17.24], [-5.97, 5.35, 19.31], [-4.48, 6.79, 19.31], [-2.99, 8.23, 19.31], [-7.46, 3.91, 19.31], [-4.48, 6.89, 21.38], [-2.99, 8.34, 21.38], [-7.46, 4.01, 21.38], [-5.97, 5.45, 21.38], [-2.99, 8.44, 23.45], [-7.46, 4.12, 23.45], [-5.97, 5.56, 23.45], [-4.48, 7.0, 23.45], [-7.46, 4.22, 25.53], [-5.97, 5.66, 25.53], [-4.48, 7.1, 25.53], [-2.99, 8.54, 25.53], [-5.97, 5.77, 27.6], [-4.48, 7.21, 27.6], [-5.97, 8.65, 27.6], [-7.46, 4.32, 27.6], [-2.99, 1.84, 6.88], [-4.48, 3.28, 6.88], [-2.99, 4.72, 6.88], [-1.49, 6.16, 6.88], [-4.48, 3.38, 8.95], [-2.99, 4.83, 8.95], [-1.49, 6.27, 8.95], [-2.99, 1.94, 8.95], [-2.99, 4.93, 11.02], [-1.49, 6.37, 11.02], [-2.99, 2.05, 11.02], [-4.48, 3.49, 11.02], [-1.49, 6.48, 13.09], [-2.99, 2.15, 13.09], [-4.48, 3.59, 13.09], [-2.99, 5.03, 13.09], [-2.99, 2.26, 15.16], [-4.48, 3.7, 15.16], [-2.99, 5.14, 15.16], [-1.49, 6.58, 15.16], [-4.48, 3.8, 17.24], [-2.99, 5.24, 17.24], [-1.49, 6.68, 17.24], [-2.99, 2.36, 17.24], [-2.99, 5.35, 19.31], [-1.49, 6.79, 19.31], [-2.99, 2.47, 19.31], [-4.48, 3.91, 19.31], [-1.49, 6.89, 21.38], [-2.99, 2.57, 21.38], [-4.48, 4.01, 21.38], [-2.99, 5.45, 21.38], [-2.99, 2.67, 23.45], [-4.48, 4.12, 23.45], [-2.99, 5.56, 23.45], [-1.49, 7.0, 23.45], [-4.48, 4.22, 25.53], [-2.99, 5.66, 25.53], [-1.49, 7.1, 25.53], [-2.99, 2.78, 25.53], [-2.99, 5.77, 27.6], [-1.49, 7.21, 27.6], [-5.97, 2.88, 27.6], [-4.48, 4.32, 27.6], [-8.96, 7.6, 6.88], [1.49, 3.28, 6.88], [-8.96, 10.49, 6.88], [-10.45, 6.16, 6.88], [1.49, 3.38, 8.95], [-8.96, 10.59, 8.95], [-10.45, 6.27, 8.95], [-8.96, 7.71, 8.95], [-8.96, 10.7, 11.02], [-10.45, 6.37, 11.02], [-8.96, 7.81, 11.02], [1.49, 3.49, 11.02], [-10.45, 6.48, 13.09], [-8.96, 7.92, 13.09], [1.49, 3.59, 13.09], [-8.96, 10.8, 13.09], [-8.96, 8.02, 15.16], [1.49, 3.7, 15.16], [-8.96, 10.9, 15.16], [-10.45, 6.58, 15.16], [1.49, 3.8, 17.24], [-8.96, 11.01, 17.24], [-10.45, 6.68, 17.24], [-8.96, 8.13, 17.24], [-8.96, 11.11, 19.31], [-10.45, 6.79, 19.31], [-8.96, 8.23, 19.31], [1.49, 3.91, 19.31], [-10.45, 6.89, 21.38], [-8.96, 8.34, 21.38], [1.49, 4.01, 21.38], [-8.96, 11.22, 21.38], [-8.96, 8.44, 23.45], [1.49, 4.12, 23.45], [-8.96, 11.32, 23.45], [-10.45, 7.0, 23.45], [1.49, 4.22, 25.53], [-8.96, 11.43, 25.53], [-10.45, 7.1, 25.53], [-8.96, 8.54, 25.53], [0.0, 0.0, 27.6], [-10.45, 7.21, 27.6], [0.0, 2.88, 27.6], [1.49, 4.32, 27.6], [-0.0, 1.84, 6.88], [-1.49, 3.28, 6.88], [-0.0, 4.72, 6.88], [1.49, 6.16, 6.88], [-1.49, 3.38, 8.95], [-0.0, 4.83, 8.95], [1.49, 6.27, 8.95], [-0.0, 1.94, 8.95], [-0.0, 4.93, 11.02], [1.49, 6.37, 11.02], [-0.0, 2.05, 11.02], [-1.49, 3.49, 11.02], [1.49, 6.48, 13.09], [-0.0, 2.15, 13.09], [-1.49, 3.59, 13.09], [-0.0, 5.03, 13.09], [-0.0, 2.26, 15.16], [-1.49, 3.7, 15.16], [-0.0, 5.14, 15.16], [-1.49, 0.82, 15.16], [-1.49, 3.8, 17.24], [-0.0, 5.24, 17.24], [-1.49, 0.92, 17.24], [-0.0, 2.36, 17.24], [-0.0, 5.35, 19.31], [-1.49, 1.02, 19.31], [-0.0, 2.47, 19.31], [-1.49, 3.91, 19.31], [-1.49, 1.13, 21.38], [-0.0, 2.57, 21.38], [-1.49, 4.01, 21.38], [-0.0, 5.45, 21.38], [-0.0, 2.67, 23.45], [-1.49, 4.12, 23.45], [0.0, 5.56, 23.45], [-1.49, 1.23, 23.45], [-1.49, 4.22, 25.53], [0.0, 5.66, 25.53], [-1.49, 1.34, 25.53], [-0.0, 2.78, 25.53], [0.0, 5.77, 27.6], [-1.49, 1.44, 27.6], [-2.99, 2.88, 27.6], [-1.49, 4.32, 27.6], [1.28, 5.47, 46.71], [-0.01, 2.83, 46.71], [-1.36, 5.11, 46.88], [-2.09, 3.73, 44.57], [-0.63, 6.49, 44.58], [-0.86, 1.27, 44.59], [1.38, 5.62, 42.27], [-0.11, 2.68, 42.27], [-1.36, 5.11, 42.27], [-2.11, 3.7, 39.96], [-0.61, 6.52, 39.96], [-0.86, 1.27, 39.96], [1.38, 5.62, 37.65], [-0.11, 2.68, 37.65], [-1.36, 5.11, 37.65], [-2.11, 3.7, 35.34], [-0.61, 6.52, 35.34], [-0.86, 1.27, 35.34], [1.4, 5.59, 33.1], [-0.03, 2.61, 33.02], [-1.37, 5.08, 33.01], [-2.17, 3.56, 30.85], [-0.54, 6.67, 30.96], [-0.87, 1.21, 30.84], [-2.7, 7.39, 46.71], [-3.99, 4.76, 46.71], [-5.34, 7.03, 46.88], [-6.07, 5.65, 44.57], [-4.61, 8.41, 44.58], [-4.84, 3.19, 44.59], [-2.61, 7.55, 42.27], [-4.09, 4.6, 42.27], [-5.34, 7.03, 42.27], [-6.09, 5.62, 39.96], [-4.59, 8.44, 39.96], [-4.84, 3.19, 39.96], [-2.61, 7.55, 37.65], [-4.09, 4.6, 37.65], [-5.34, 7.03, 37.65], [-6.09, 5.62, 35.34], [-4.59, 8.44, 35.34], [-4.84, 3.19, 35.34], [-2.62, 7.54, 33.05], [-4.1, 4.59, 33.05], [-5.35, 7.05, 33.02], [-6.24, 5.43, 31.06], [-4.56, 8.52, 30.79], [-4.88, 3.17, 30.81], [-6.68, 9.31, 46.71], [-7.98, 6.68, 46.71], [-9.32, 8.95, 46.88], [-10.06, 7.57, 44.57], [-8.59, 10.34, 44.58], [-8.82, 5.11, 44.59], [-6.59, 9.47, 42.27], [-8.07, 6.52, 42.27], [-9.32, 8.95, 42.27], [-10.07, 7.55, 39.96], [-8.57, 10.36, 39.96], [-8.82, 5.11, 39.96], [-6.59, 9.47, 37.65], [-8.07, 6.52, 37.65], [-9.32, 8.95, 37.65], [-10.07, 7.55, 35.34], [-8.57, 10.36, 35.34], [-8.82, 5.11, 35.34], [-6.61, 9.49, 33.05], [-8.16, 6.54, 33.01], [-9.32, 8.95, 33.06], [-10.38, 7.13, 29.78], [-8.5, 10.43, 30.99], [-8.86, 5.13, 30.76]], "relaxed_positions_A": [[-5.97, 7.6, 6.88], [-7.46, 9.05, 6.88], [-8.96, 4.72, 6.88], [-7.46, 6.16, 6.88], [-7.46, 9.15, 8.95], [-8.96, 4.83, 8.95], [-7.46, 6.27, 8.95], [-5.97, 7.71, 8.95], [-8.96, 4.93, 11.02], [-7.46, 6.37, 11.02], [-5.97, 7.81, 11.02], [-7.46, 9.25, 11.02], [-7.46, 6.48, 13.09], [-5.97, 7.92, 13.09], [-7.46, 9.36, 13.09], [-8.96, 5.03, 13.09], [-5.97, 8.02, 15.16], [-7.46, 9.46, 15.16], [-8.96, 5.14, 15.16], [-7.46, 6.58, 15.16], [-7.46, 9.57, 17.24], [-8.96, 5.24, 17.24], [-7.46, 6.68, 17.24], [-5.97, 8.13, 17.24], [-8.96, 5.35, 19.31], [-7.46, 6.79, 19.31], [-5.97, 8.23, 19.31], [-7.46, 9.67, 19.31], [-7.46, 6.89, 21.38], [-5.97, 8.34, 21.38], [-7.46, 9.78, 21.38], [-8.96, 5.45, 21.38], [-5.97, 8.45, 23.44], [-7.46, 9.88, 23.43], [-8.96, 5.55, 23.46], [-7.46, 7.0, 23.44], [-7.47, 10.02, 25.53], [-8.96, 5.67, 25.53], [-7.47, 7.12, 25.52], [-5.96, 8.54, 25.55], [-8.92, 5.72, 27.61], [-7.45, 7.23, 27.57], [-8.95, 8.68, 27.47], [-7.5, 10.1, 27.55], [-2.99, 7.6, 6.88], [-4.48, 9.05, 6.88], [-5.97, 4.72, 6.88], [-4.48, 6.16, 6.88], [-4.48, 9.15, 8.95], [-5.97, 4.83, 8.95], [-4.48, 6.27, 8.95], [-2.99, 7.71, 8.95], [-5.97, 4.93, 11.02], [-4.48, 6.37, 11.02], [-2.99, 7.81, 11.02], [-4.48, 9.25, 11.02], [-4.48, 6.48, 13.09], [-2.99, 7.92, 13.09], [-4.48, 9.36, 13.09], [-5.97, 5.03, 13.09], [-2.99, 8.02, 15.16], [-7.46, 3.7, 15.16], [-5.97, 5.14, 15.16], [-4.48, 6.58, 15.16], [-7.46, 3.8, 17.24], [-5.97, 5.24, 17.24], [-4.48, 6.68, 17.24], [-2.99, 8.13, 17.24], [-5.97, 5.35, 19.31], [-4.48, 6.79, 19.31], [-2.99, 8.23, 19.31], [-7.46, 3.91, 19.31], [-4.48, 6.89, 21.38], [-2.99, 8.34, 21.38], [-7.46, 4.01, 21.38], [-5.97, 5.45, 21.38], [-2.98, 8.44, 23.44], [-7.46, 4.12, 23.41], [-5.97, 5.56, 23.43], [-4.48, 7.0, 23.47], [-7.46, 4.24, 25.5], [-5.97, 5.67, 25.52], [-4.48, 7.14, 25.54], [-2.99, 8.54, 25.52], [-5.97, 5.82, 27.47], [-4.46, 7.24, 27.7], [-5.98, 8.73, 27.54], [-7.41, 4.35, 27.47], [-2.99, 1.84, 6.88], [-4.48, 3.28, 6.88], [-2.99, 4.72, 6.88], [-1.49, 6.16, 6.88], [-4.48, 3.38, 8.95], [-2.99, 4.83, 8.95], [-1.49, 6.27, 8.95], [-2.99, 1.94, 8.95], [-2.99, 4.93, 11.02], [-1.49, 6.37, 11.02], [-2.99, 2.05, 11.02], [-4.48, 3.49, 11.02], [-1.49, 6.48, 13.09], [-2.99, 2.15, 13.09], [-4.48, 3.59, 13.09], [-2.99, 5.03, 13.09], [-2.99, 2.26, 15.16], [-4.48, 3.7, 15.16], [-2.99, 5.14, 15.16], [-1.49, 6.58, 15.16], [-4.48, 3.8, 17.24], [-2.99, 5.24, 17.24], [-1.49, 6.68, 17.24], [-2.99, 2.36, 17.24], [-2.99, 5.35, 19.31], [-1.49, 6.79, 19.31], [-2.99, 2.47, 19.31], [-4.48, 3.91, 19.31], [-1.49, 6.89, 21.38], [-2.99, 2.57, 21.38], [-4.48, 4.01, 21.38], [-2.99, 5.45, 21.38], [-2.98, 2.67, 23.44], [-4.48, 4.12, 23.41], [-2.99, 5.56, 23.43], [-1.49, 7.0, 23.41], [-4.48, 4.25, 25.48], [-2.98, 5.65, 25.54], [-1.5, 7.13, 25.48], [-2.98, 2.78, 25.51], [-2.99, 5.8, 27.51], [-1.48, 7.19, 27.48], [-5.91, 2.94, 27.56], [-4.47, 4.37, 27.45], [-8.96, 7.6, 6.88], [1.49, 3.28, 6.88], [-8.96, 10.49, 6.88], [-10.45, 6.16, 6.88], [1.49, 3.38, 8.95], [-8.96, 10.59, 8.95], [-10.45, 6.27, 8.95], [-8.96, 7.71, 8.95], [-8.96, 10.7, 11.02], [-10.45, 6.37, 11.02], [-8.96, 7.81, 11.02], [1.49, 3.49, 11.02], [-10.45, 6.48, 13.09], [-8.96, 7.92, 13.09], [1.49, 3.59, 13.09], [-8.96, 10.8, 13.09], [-8.96, 8.02, 15.16], [1.49, 3.7, 15.16], [-8.96, 10.9, 15.16], [-10.45, 6.58, 15.16], [1.49, 3.8, 17.24], [-8.96, 11.01, 17.24], [-10.45, 6.68, 17.24], [-8.96, 8.13, 17.24], [-8.96, 11.11, 19.31], [-10.45, 6.79, 19.31], [-8.96, 8.23, 19.31], [1.49, 3.91, 19.31], [-10.45, 6.89, 21.38], [-8.96, 8.34, 21.38], [1.49, 4.01, 21.38], [-8.96, 11.22, 21.38], [-8.96, 8.45, 23.43], [1.49, 4.12, 23.44], [-8.95, 11.32, 23.45], [-10.45, 7.0, 23.45], [1.49, 4.23, 25.51], [-8.96, 11.42, 25.53], [-10.44, 7.1, 25.54], [-8.96, 8.53, 25.53], [-0.04, 0.06, 27.58], [-10.42, 7.22, 27.63], [-0.01, 2.87, 27.55], [1.48, 4.32, 27.56], [0.0, 1.84, 6.88], [-1.49, 3.28, 6.88], [0.0, 4.72, 6.88], [1.49, 6.16, 6.88], [-1.49, 3.38, 8.95], [0.0, 4.83, 8.95], [1.49, 6.27, 8.95], [0.0, 1.94, 8.95], [0.0, 4.93, 11.02], [1.49, 6.37, 11.02], [0.0, 2.05, 11.02], [-1.49, 3.49, 11.02], [1.49, 6.48, 13.09], [0.0, 2.15, 13.09], [-1.49, 3.59, 13.09], [0.0, 5.03, 13.09], [0.0, 2.26, 15.16], [-1.49, 3.7, 15.16], [0.0, 5.14, 15.16], [-1.49, 0.82, 15.16], [-1.49, 3.8, 17.24], [0.0, 5.24, 17.24], [-1.49, 0.92, 17.24], [0.0, 2.36, 17.24], [0.0, 5.35, 19.31], [-1.49, 1.02, 19.31], [0.0, 2.47, 19.31], [-1.49, 3.91, 19.31], [-1.49, 1.13, 21.38], [0.0, 2.57, 21.38], [-1.49, 4.01, 21.38], [0.0, 5.45, 21.38], [0.0, 2.67, 23.45], [-1.49, 4.12, 23.47], [0.0, 5.56, 23.43], [-1.49, 1.23, 23.4], [-1.5, 4.23, 25.53], [-0.01, 5.64, 25.52], [-1.49, 1.36, 25.48], [0.0, 2.77, 25.55], [0.01, 5.77, 27.49], [-1.53, 1.45, 27.43], [-3.04, 2.88, 27.51], [-1.51, 4.31, 27.72], [1.38, 5.25, 46.14], [0.09, 2.62, 46.14], [-1.25, 4.9, 46.32], [-1.99, 3.51, 44.01], [-0.52, 6.28, 44.01], [-0.76, 1.06, 44.03], [1.48, 5.41, 41.7], [-0.01, 2.46, 41.7], [-1.25, 4.9, 41.7], [-2.0, 3.49, 39.39], [-0.5, 6.31, 39.39], [-0.76, 1.06, 39.39], [1.48, 5.41, 37.08], [-0.01, 2.46, 37.08], [-1.25, 4.9, 37.08], [-2.0, 3.49, 34.77], [-0.5, 6.31, 34.77], [-0.76, 1.06, 34.77], [1.53, 5.34, 32.52], [0.06, 2.43, 32.48], [-1.22, 4.87, 32.41], [-1.71, 3.73, 29.81], [-0.37, 6.55, 30.46], [-0.72, 1.02, 30.32], [-2.6, 7.18, 46.14], [-3.89, 4.54, 46.14], [-5.23, 6.82, 46.32], [-5.97, 5.44, 44.01], [-4.5, 8.2, 44.01], [-4.74, 2.98, 44.03], [-2.5, 7.33, 41.7], [-3.99, 4.39, 41.7], [-5.23, 6.82, 41.7], [-5.98, 5.41, 39.39], [-4.48, 8.23, 39.39], [-4.74, 2.98, 39.39], [-2.5, 7.33, 37.08], [-3.99, 4.39, 37.08], [-5.23, 6.82, 37.08], [-5.98, 5.41, 34.77], [-4.48, 8.23, 34.77], [-4.74, 2.98, 34.77], [-2.51, 7.33, 32.47], [-3.92, 4.4, 32.5], [-5.22, 6.82, 32.43], [-6.14, 5.12, 30.61], [-4.4, 7.85, 29.8], [-4.69, 3.0, 30.26], [-6.58, 9.1, 46.14], [-7.87, 6.47, 46.14], [-9.21, 8.74, 46.32], [-9.95, 7.36, 44.01], [-8.48, 10.12, 44.01], [-8.72, 4.9, 44.03], [-6.48, 9.26, 41.7], [-7.97, 6.31, 41.7], [-9.21, 8.74, 41.7], [-9.96, 7.33, 39.39], [-8.46, 10.15, 39.39], [-8.72, 4.9, 39.39], [-6.48, 9.26, 37.08], [-7.97, 6.31, 37.08], [-9.21, 8.74, 37.08], [-9.96, 7.33, 34.77], [-8.46, 10.15, 34.77], [-8.72, 4.9, 34.77], [-6.53, 9.2, 32.52], [-8.02, 6.29, 32.47], [-9.21, 8.69, 32.37], [-10.11, 7.14, 29.7], [-8.37, 10.15, 30.18], [-8.71, 4.74, 30.29]], "largest_force_eV_per_A": 0.104}, "notes_on_the_results": {"warnings": ["Relaxation hadn't settled in the joined cell (0.10 eV/Å)."]}, "run_times": ["structure search with the learned potential PET-MAD and D3 (292 atoms): 322 s on 16 vCPUs (AMD EPYC).", "r²SCAN+rVV10 potentials and edges of a bulk crystal in our DFT code, 2 runs (3 to 4 atoms): 5 s each on 16 vCPUs (AMD EPYC).", "HSE06 band edges of a bulk crystal in our DFT code, 2 runs (3 to 4 atoms): 6 to 26 s each on 16 vCPUs (Intel Xeon).", "r²SCAN+rVV10 relaxation of a slab in our DFT code, 4 runs (220 to 292 atoms): 791 to 4,665 s each on 60 vCPUs (Intel Xeon).", "r²SCAN+rVV10 single point of a slab in our DFT code, 2 runs (220 to 292 atoms): 67 to 644 s each on 60 vCPUs (Intel Xeon).", "r²SCAN+rVV10 relaxation of a slab in our DFT code (72 atoms): 47 s on 16 vCPUs (Intel Xeon).", "r²SCAN+rVV10 single point of a slab in our DFT code (72 atoms): 55 s on 16 vCPUs (Intel Xeon)."]}